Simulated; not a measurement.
{"series": "Fe in place of Co at the dislocations of Co", "what_changes": "the dislocation", "about": "These values are gathered from the members' own records, and the series may have further members that aren't given here. A pair of members is compared in the methods that have both. The methods disagree on it if two put it in opposite orders, each by more than any stated margin, and it's otherwise too close to tell if one is within that margin. Signs are counted likewise. A percentage is null where the mean size is within the margin. Agreement between methods doesn't show that they're right.", "quantities": [{"quantity": "the binding energy at the best place found, in eV (positive for attraction)", "methods_and_checks": ["Plane-wave PAW DFT, on periodic arrays of dislocations 1 to 4 nm apart. PBEsol relaxed the structures, or RPBE those of Fe, Co and Ni, and the other methods are single points. This kind of calculation narrowly missed its check against measurements. r²SCAN gave 9 of 13 bindings within a factor of 1.5 (median error 18%), while H in Al, N in Fe, O in Ta and Ag in Al were 36 to 70% too weak. Differences between like cases had 13 of 16 signs right, but a median error of 53%, where 50% was allowed. That covers only the hosts Al, Fe, Ni, Cu, Ag, Ta and W."], "members": [{"member": "basal ⟨a⟩ edge dislocation", "note": "Its record lists doubts.", "r²SCAN": 0.2}, {"member": "prismatic ⟨a⟩ edge dislocation", "note": "Its record lists doubts."}]}]}